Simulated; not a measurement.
{"formula": "NaY3F10", "space_group": "Fm-3m", "property": "effective masses", "method": {"name": "r²SCAN without spin–orbit coupling or phonons, as the bare bands' conductivity masses, averaged over each edge's carriers at 300 K", "program": "The DFT code and BoltzTraP2 26.3.1", "known_error": "We have no test on bands as narrow as its holes', whose masses depend strongly on the functional, and whose real carriers often hop as small polarons, while in our tests the electrons' masses of 12 semiconductors were 8% off HSE06's."}, "notes": ["The distance to the next band is the least at one k-point, among the states within 0.1 eV of the edge.", "The remaining notes are on the crystal's structure and ground state.", "The gap of a halide in r²SCAN is typically 25 to 35% too narrow, by our tests."], "values": {"electron_mass_mₑ": 0.81, "electron_density_of_states_mass_mₑ": 0.79, "effective_density_of_conduction_states_at_300_K_per_cm3": 1.8e+19, "conduction_bottom_at": "Γ", "distance_to_the_next_conduction_band_eV": 1.26, "hole_mass_mₑ": 19, "hole_density_of_states_mass_mₑ": 23, "effective_density_of_valence_states_at_300_K_per_cm3": 2.7e+21, "valence_top_at": "Γ", "distance_to_the_next_valence_band_eV": 0.0}, "structure": {"cell": {"a": 11.485}, "sites": [["Na", "8c", 0.25, 0.25, 0.25], ["Y", "24e", 0.2597, 0, 0], ["F", "32f", 0.386, 0.386, 0.386], ["F", "48h", 0, 0.1662, 0.1662]], "relaxed_in": "r²SCAN", "starting_structure": "a guess, made by putting other elements into another crystal's structure, and relaxing or resizing it with learned potentials"}, "ground_state": {"method": "r²SCAN", "program": "dft", "energy_above_hull_meV_per_atom": 44, "magnetic_order": "none"}, "notes_on_the_results": {"notes": ["Three bands meet at the valence top, to within 5 meV."]}, "run_times": {"this_property": ["r²SCAN single point with band energies (28 atoms, 3×3×3 k-mesh, bands at 10 k-points): 14 s on 4 vCPUs (Intel Xeon).", "r²SCAN single point with band energies, 4 runs (28 atoms, 3×3×3 k-mesh): from 9 s (bands at 24 k-points) to 34 s (bands at 320 k-points) on 16 vCPUs, summing to 88 s.", "BoltzTraP2, band interpolation and Boltzmann transport (28 atoms, 12 bands, 67 irreducible k-points): 7 s on 4 vCPUs (AMD EPYC).", "Together these used 25 vCPU-minutes."]}}